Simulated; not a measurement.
{"step": "CHC* → C2* + H*", "face": "Cu(111)", "method": "r²SCAN+rVV10 single points in two plane-wave PAW programs, our DFT code and VASP 6.6.1 (at 600 eV, mostly on its GW or hard potentials, with real-space projectors and from a rough start in RPBE), on a saddle and the minima on its two sides, as rev-vdW-DF2 made them from a learned potential's path. They share the slab of 64 atoms, the k-mesh and the smearing. Both values are without spin, so that they can be compared. rev-vdW-DF2 found no moment at the saddle, though r²SCAN may have a lower, magnetic state. The minima needn't be the lowest states of the reactants and products, and a star marks what is adsorbed. This tests the programs, and says nothing of the functional's own error.", "bonded": {"before": "C to 3 Cu (×2)", "top": "C to 3 Cu (×2); H to 1 Cu", "after": "C to 3 Cu (×2); H to 3 Cu"}, "top_above_the_minimum_before_it_eV": {"our DFT code": 1.392, "VASP": 1.386, "difference": "0.006 eV, 0.4% of their mean size"}, "top_above_the_minimum_after_it_eV": {"our DFT code": 0.846, "VASP": 0.843, "difference": "0.003 eV, 0.4% of their mean size"}, "run_times": ["r²SCAN+rVV10 single point on a slab in our DFT code, with a search for lower electronic states, 3 runs (67 atoms): 172 to 257 s each on 16 vCPUs (AMD EPYC, Intel Xeon)."]}